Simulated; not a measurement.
{"title": "Ordered monolayers of R–C≡CH (R = octyl) on bare Al(111)", "method": "Plane-wave PAW DFT in VASP 6.6.1, at 0 K with no vibrations. rev-vdW-DF2 relaxed the structures, and r²SCAN+rVV10, optB88-vdW and BEEF-vdW are single points on those. The three vdW-DFs use VASP's recommended PAW datasets at 500 eV, and r²SCAN+rVV10 harder ones at 600 eV. The single points have real-space projectors, a dipole correction and on a metal a finer mesh of k-points than the relaxations. Smearing is Gaussian, of 0.15 eV on a metal and otherwise 0.03, and energies are extrapolated to none. At each density, rigid molecules with extended chains were packed from random starts, the learned potential PET-MAD-S with D3 relaxed and varied the best of those, and DFT relaxed the lowest few. The free molecule is the lowest of up to four conformers, with its chain extended.", "known_errors": "This kind of calculation missed our marks against measured monolayers, each of which was compared at its measured density, or else at the one with the lowest energy per molecule. For 33 layers the change of work function was off by 0.5 to 0.6 eV (69 to 87%, by the functional), mostly too negative, which is about as poor as guessing one value. Only 8 of those were measured from a clean face, and there rev-vdW-DF2 was off by 0.4 eV (56%). The tilts of 22 were off by 23° (109%), mostly too large. The thicknesses of 13 were off by 18%, and the densities of 18 by 19%, both mostly too small. The energies are unchecked. A second, harder search of 55 random layers found a packing over 0.1 eV lower for 3 of them, by up to 0.3 eV (16%). It moved their changes of work function, which depend strongly on the packing, by about 0.14 eV (12%) on average, and by up to 1.6 eV. Finer k-points moved 16 layers' energies by at most 0.02 eV (0.3% on average). The layer is a perfect crystal with at most three molecules in its cell, on a flat face. So small a cell can space the heads unevenly, which overstates a layer's crowding. A real layer has disordered chains, domains and pinholes, and may rebuild the face, as thiolates do on Cu, Ag and Au by binding adatoms. The search started from the stated form of the head, with acidic protons free to move, so another form may be lower. No barrier to forming the layer, or to its falling apart, was calculated. The energies leave out the entropy that a gas loses on binding, and any solvent, so they don't by themselves say which density forms. ", "face": {"name": "bare Al(111)", "made": "The slab was cut from the bulk crystal, with 4 atomic layers. The lowest 2 are held at the bulk's places. It keeps the lattice constants of r²SCAN+rVV10, and was relaxed again in each layer's own cell.", "known_error": "This slab is thin: in single points with six more planes, three layers bound 0.05 to 0.14 eV (3 to 4%) more weakly, and their changes of work function were up to 0.1 eV (8%) more negative."}, "molecule": {"formula": "C₁₀H₁₈", "smiles": "C#CCCCCCCCC", "R": "octyl"}, "equation": "R–C≡CH → RCC* + ½ H₂", "notation": "* marks what is on the face, and a negative energy is downhill from the clean face and the gas. A tilt is from the face's normal, and the thickness runs from the clean face's highest atom to each molecule's highest, both other than H, and is averaged over the cell's molecules. The change of work function is that of the vacuum level over the face, against that under the slab.", "layers": [{"molecules_per_nm²": 4.84, "area_per_molecule_Å²": 20.7, "molecules_in_the_cell": 1, "k_points": "10×10", "energy_of_the_equation_per_molecule_eV": {"rev-vdW-DF2": -1.09, "r²SCAN+rVV10": -1.06, "optB88-vdW": -1.41, "BEEF-vdW": -0.76}, "energy_per_area_in_rev-vdW-DF2_eV_per_nm²": -5.3, "change_of_work_function_eV": {"rev-vdW-DF2": -1.44, "r²SCAN+rVV10": -1.58, "optB88-vdW": -1.39, "BEEF-vdW": -1.38}, "work_function_of_the_clean_slab_eV": {"rev-vdW-DF2": 4.3, "r²SCAN+rVV10": 4.21, "optB88-vdW": 4.26, "BEEF-vdW": 4.32}, "tilt_of_each_tail_degrees": [36], "thickness_Å": 10.8, "gauche_bonds_within_the_cell's_tails": 0, "each_molecule's_bonds_to_the_face_Å": ["C–Al 2.00, C–Al 2.34"], "packings_relaxed_with_the_potential": 52, "DFT's_other_packings_above_it_eV_per_molecule": [0.0, 0.01]}, {"molecules_per_nm²": 4.15, "area_per_molecule_Å²": 24.1, "molecules_in_the_cell": 2, "k_points": "4×9", "energy_of_the_equation_per_molecule_eV": {"rev-vdW-DF2": -1.12, "r²SCAN+rVV10": -1.1, "optB88-vdW": -1.43, "BEEF-vdW": -0.77}, "energy_per_area_in_rev-vdW-DF2_eV_per_nm²": -4.7, "change_of_work_function_eV": {"rev-vdW-DF2": -1.22, "r²SCAN+rVV10": -1.33, "optB88-vdW": -1.17, "BEEF-vdW": -1.17}, "work_function_of_the_clean_slab_eV": {"rev-vdW-DF2": 4.23, "r²SCAN+rVV10": 4.15, "optB88-vdW": 4.21, "BEEF-vdW": 4.27}, "tilt_of_each_tail_degrees": [46, 48], "thickness_Å": 9.6, "gauche_bonds_within_the_cell's_tails": 0, "each_molecule's_bonds_to_the_face_Å": ["C–Al 2.02, C–Al 2.26", "C–Al 1.99"], "packings_relaxed_with_the_potential": 80, "DFT's_other_packings_above_it_eV_per_molecule": [0.0, 0.01]}, {"molecules_per_nm²": 3.63, "area_per_molecule_Å²": 27.6, "molecules_in_the_cell": 1, "k_points": "8×8", "energy_of_the_equation_per_molecule_eV": {"rev-vdW-DF2": -1.13, "r²SCAN+rVV10": -1.11, "optB88-vdW": -1.42, "BEEF-vdW": -0.91}, "energy_per_area_in_rev-vdW-DF2_eV_per_nm²": -4.1, "change_of_work_function_eV": {"rev-vdW-DF2": -1.23, "r²SCAN+rVV10": -1.34, "optB88-vdW": -1.19, "BEEF-vdW": -1.17}, "work_function_of_the_clean_slab_eV": {"rev-vdW-DF2": 4.25, "r²SCAN+rVV10": 4.17, "optB88-vdW": 4.22, "BEEF-vdW": 4.29}, "tilt_of_each_tail_degrees": [50], "thickness_Å": 9.1, "gauche_bonds_within_the_cell's_tails": 0, "each_molecule's_bonds_to_the_face_Å": ["C–Al 2.00, C–Al 2.35"], "packings_relaxed_with_the_potential": 61, "DFT's_other_packings_above_it_eV_per_molecule": [0.01, 0.04]}], "between_the_densities": {"molecules_per_nm²_with_the_lowest_energy_per_molecule": {"rev-vdW-DF2": 3.63, "r²SCAN+rVV10": 3.63, "optB88-vdW": 4.15, "BEEF-vdW": 3.63}, "one_density_is_within_0.05_eV_of_the_lowest_in_every_method": true, "energy_of_each_added_molecule_eV": {"from 3.63 to 4.15 per nm²": {"rev-vdW-DF2": -1.1, "r²SCAN+rVV10": -1.1, "optB88-vdW": -1.5, "BEEF-vdW": 0.2}, "from 4.15 to 4.84 per nm²": {"rev-vdW-DF2": -0.9, "r²SCAN+rVV10": -0.8, "optB88-vdW": -1.3, "BEEF-vdW": -0.7}}, "note": "An added molecule's energy is a small difference between two layers, which magnifies their errors several times."}, "structure_of_one_layer": {"molecules_per_nm²": 4.84, "cell_Å": [[-4.23, -2.442, 0.0], [0.0, -4.885, 0.0], [0.0, 0.0, 36.0]], "atoms_Å": ["Al -2.82 -3.26 1.00 held", "Al -1.41 -4.07 3.30 held", "Al -0.05 -0.03 5.69", "Al -2.96 -3.23 8.20", "Al -1.41 -0.81 1.00 held", "Al 0.00 -1.63 3.30 held", "Al -2.82 -4.88 5.86", "Al -1.54 -0.84 8.32", "Al 0.00 -3.26 1.00 held", "Al -2.82 -1.63 3.30 held", "Al -1.47 -2.46 5.67", "Al -0.13 -3.24 7.93", "C -2.09 -4.59 9.88", "C -2.38 -3.83 10.83", "C -2.70 -2.98 11.96", "C -4.02 -3.34 12.66", "C -4.18 -2.60 13.98", "C -5.48 -2.94 14.71", "C -5.61 -2.24 16.07", "C -6.89 -2.59 16.82", "C -6.99 -1.91 18.19", "C -8.25 -2.29 18.96", "H -1.86 -3.04 12.68", "H -2.73 -1.92 11.62", "H -4.86 -3.12 11.98", "H -4.03 -4.43 12.84", "H -4.14 -1.50 13.80", "H -3.33 -2.83 14.64", "H -5.54 -4.03 14.86", "H -6.35 -2.67 14.07", "H -4.74 -2.50 16.69", "H -5.56 -1.14 15.92", "H -7.77 -2.32 16.21", "H -6.95 -3.69 16.95", "H -6.10 -2.17 18.79", "H -6.95 -0.82 18.05", "H -9.16 -2.03 18.38", "H -8.31 -1.77 19.93", "H -8.29 -3.37 19.15"]}, "run_times": ["rev-vdW-DF2 relaxation of a molecule in VASP, with the learned potential PET-MAD-S choosing the steps (28 atoms): 249 s on 32 vCPUs (AMD EPYC).", "single points of a molecule in VASP, in rev-vdW-DF2, optB88-vdW, BEEF-vdW (28 atoms): 320 s on 32 vCPUs (AMD EPYC).", "single points of a molecule in VASP, in r²SCAN+rVV10 (28 atoms): 280 s on 32 vCPUs (AMD EPYC).", "rev-vdW-DF2 relaxation of a molecule in VASP, with the learned potential PET-MAD-S choosing the steps (2 atoms): 160 s on 8 vCPUs (AMD EPYC).", "single points of a molecule in VASP, in rev-vdW-DF2, optB88-vdW, BEEF-vdW (2 atoms): 206 s on 8 vCPUs (AMD EPYC).", "single points of a molecule in VASP, in r²SCAN+rVV10 (2 atoms): 183 s on 8 vCPUs (AMD EPYC).", "search over packings with the learned potential PET-MAD-S and D3, 2 runs (39 to 43 atoms): 133 to 148 s each on 16 vCPUs (AMD EPYC, Intel Xeon).", "rev-vdW-DF2 relaxation in VASP, with the learned potential PET-MAD-S choosing the steps, 13 runs (12 to 43 atoms): 312 to 2,290 s each on 16 vCPUs (AMD EPYC, Intel Xeon).", "single points in VASP, in rev-vdW-DF2, optB88-vdW, BEEF-vdW, 7 runs (12 to 43 atoms): 394 to 969 s each on 16 vCPUs (AMD EPYC, Intel Xeon).", "single points in VASP, in r²SCAN+rVV10, 6 runs (12 to 82 atoms): 702 to 1,626 s each on 32 vCPUs (AMD EPYC, Intel Xeon).", "single points in VASP, in rev-vdW-DF2, with spin, 2 runs (39 to 43 atoms): 410 to 412 s each on 16 vCPUs (AMD EPYC, Intel Xeon).", "search over packings with the learned potential PET-MAD-S and D3 (82 atoms): 429 s on 32 vCPUs (AMD EPYC).", "rev-vdW-DF2 relaxation in VASP, with the learned potential PET-MAD-S choosing the steps, 3 runs (82 atoms): 2,489 to 3,896 s each on 32 vCPUs (AMD EPYC, Intel Xeon).", "single points in VASP, in rev-vdW-DF2, optB88-vdW, BEEF-vdW (82 atoms): 1,962 s on 32 vCPUs (AMD EPYC).", "single points in VASP, in rev-vdW-DF2, with spin (82 atoms): 520 s on 32 vCPUs (AMD EPYC)."]}